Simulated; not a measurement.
{"formula": "NaTlRaO3", "space_group": "C2/c", "property": "Bader charges", "method": {"name": "r²SCAN, with Bader's analysis of the density", "program": "our DFT code", "known_error": "In our tests on over 100 crystals, our DFT code's and VASP's mean charges of an element differed by 0.01 e in the median, and by about 0.3 e at most, in perchlorates, where our DFT code's match a calculation with all the electrons."}, "notes": ["A Bader charge is not an oxidation state: in a salt it's usually smaller, and in an alloy it also counts how the atoms share the space.", "Our own script averages the atoms' charges, and gives any maximum of the density on a bond between two like atoms of a non-metal or metalloid to those atoms.", "The values leave out spin–orbit coupling.", "The remaining notes are on the crystal's structure and ground state.", "Nearly all the compounds of Ra from which the hull is built are copies of like elements' compounds, so a missing competing phase is likelier than usual.", "The gap in r²SCAN is typically 20 to 30% too narrow, by our tests."], "values": {"mean_charges_e": {"Na": 0.86, "Tl": 1.38, "Ra": 1.6, "O": -1.28}, "mean_basin_volumes_Å3": {"Na": 8.3, "Tl": 18.1, "Ra": 27.5, "O": 16.0}}, "structure": {"cell": {"a": 5.938, "b": 11.818, "c": 5.96, "beta": 103.17}, "sites": [["Na", "4e", 0, 0.0614, 0.25], ["Tl", "4e", 0, 0.4402, 0.25], ["Ra", "4e", 0, 0.7547, 0.25], ["O", "4e", 0, 0.2578, 0.25], ["O", "8f", 0.2338, 0.4425, 0.9899]], "relaxed_in": "r²SCAN", "starting_structure": "a guess, made by putting other elements into another crystal's structure, with its cell estimated from like compounds, by learned potentials and a fit to DFT's volumes"}, "ground_state": {"method": "r²SCAN", "program": "our DFT code", "energy_above_hull_meV_per_atom": 0, "magnetic_order": "none"}, "run_times": {"this_property": ["Our DFT code, r²SCAN single point with Bader charges (12 atoms, 200 k-points): 64 s on 4 vCPUs (Intel Xeon)."]}}